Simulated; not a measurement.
{"formula": "Pd14CuSi", "space_group": "Amm2", "property": "Bader charges", "method": {"name": "r²SCAN, with Bader's analysis of the density", "program": "our DFT code", "known_error": "In our tests on over 100 crystals, our DFT code's and VASP's mean charges of an element differed by 0.01 e in the median, and by about 0.3 e at most, in perchlorates, where our DFT code's match a calculation with all the electrons."}, "notes": ["Sites are numbered by element in the order of the structure's list, and are given only where an element's atoms differ by 0.05 e or more.", "A Bader charge is not an oxidation state: in a salt it's usually smaller, and in an alloy it also counts how the atoms share the space.", "Our own script averages the atoms' charges, and gives any maximum of the density on a bond between two like atoms of a non-metal or metalloid to those atoms.", "Electrons between the atoms, as in an electride, count as an atom's unless the density has a maximum there."], "caution": "The crystal's structure or ground state is in some doubt; see the notes after the results.", "structure": {"cell": {"a": 8.867, "b": 5.728, "c": 9.226}, "sites": [["Pd", "2a", 0, 0, 0], ["Pd", "2a", 0, 0, 0.4947], ["Pd", "4c", 0.2458, 0, 0.6768], ["Pd", "4c", 0.2473, 0, 0.1875], ["Pd", "4d", 0, 0.2522, 0.2514], ["Pd", "4e", 0.5, 0.2487, 0.6495], ["Pd", "8f", 0.2751, 0.2618, 0.4306], ["Cu", "2b", 0.5, 0, 0.3896], ["Si", "2b", 0.5, 0, 0.8673]], "relaxed_in": "r²SCAN", "starting_structure": "a guess, made by putting other elements into a known structure and scaling its cell"}, "values": {"mean_charges_e": {"Pd": -0.09, "Cu": 0.31, "Si": 0.92}, "charges_of_unlike_sites_e": {"Pd1": -0.02, "Pd2": -0.05, "Pd3": -0.03, "Pd4": -0.04, "Pd5": -0.03, "Pd6": -0.18, "Pd7": -0.16}, "mean_basin_volumes_Å3": {"Pd": 15.2, "Cu": 10.8, "Si": 10.8}}, "ground_state": {"method": "r²SCAN", "program": "our DFT code", "energy_above_hull_meV_per_atom": 55, "magnetic_order": "none"}, "notes_on_the_results": {"notes": ["The remaining notes are on the crystal's structure and ground state.", "The crystal's relaxation moved far from the starting structure."]}, "run_times": {"this_property": ["Our DFT code, r²SCAN single point with Bader charges (16 atoms, 1,008 k-points): 2.4 min on 16 vCPUs (Intel Xeon)."]}}